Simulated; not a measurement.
{"material": "P4₂/nmc HfO₂(001) on P-4m2 AlGaAs₂(001) [zincblende (100)]", "family": "junctions of semiconductors and insulators", "design": {"substrate": "AlGaAs2", "film": "HfO2 P4_2/nmc", "fit": 1}, "method": "One abrupt interface between two stoichiometric slabs in vacuum, at 0 K, with the film strained to the substrate. Indices are on the axes of each space group's standard setting. Each crystal was relaxed beforehand in r²SCAN+rVV10 in VASP. The learned potential PET-MAD ranked its faces and endings, and with D3 chose the arrangement, and but for magnetic metals and some other magnets set the film's thinning and inner displacements and each slab's far face, which DFT holds as they are. r²SCAN+rVV10 in our DFT code (PAW, 480 eV, dipole correction) relaxed up to 6 Å on each side of the interface, and the same atoms of each slab alone, for up to three pairs of endings. The values are those of the pair with the highest work of separation less the cost of its two cuts, which is the potential's less what the bare slabs gain in DFT. Band edges are those of the unstrained bulk crystals in HSE06, plus any spin–orbit shift from r²SCAN in VASP, lined up by the atoms' potentials in each slab's middle, and followed to the interface along any field there.", "check_against_measurements": {"summary": "The valence offsets were compared with published measurements on 103 pairs, whatever face was measured, and the conduction offsets on 40, many of them derived from measured gaps. They were 0.91 and 0.93 eV off (root mean square). Half of the valence offsets were within 0.38 eV, but 19 missed by over 1 eV, and the worst by 3.9 eV. Sorted afterwards, those with a face that is said to be made neutral by a partly filled plane, or with a warning of a field, did no better than predicting no change, and those with a gap of over 6 eV were about 1.2 eV off. The work and the dipole are unchecked. About a fifth of the library was added after this comparison: most of its magnets, ordered alloys and semimetals, every crystal of over 24 atoms, and those with Pr, Nd or a noble gas.", "properties": {"valence offset": {"bar": "missed, with a mean error in a change of 0.92 eV, against a bar of 0.35 and 1.76 for predicting no change", "least_change_taken_as_resolved": "0.95 eV"}, "conduction offset": {"bar": "missed, with a mean error in a change of 0.70 eV, against a bar of 0.35 and 1.42 for predicting no change", "least_change_taken_as_resolved": "0.95 eV"}}}, "warnings": ["Under this face, AlGaAs₂'s ordered cell has planes with unlike shares of Ga and Al, where a random alloy's are alike. So its bare levels and the values belong to this ordering and ending, and needn't be the alloy's.", "AlGaAs₂ is a small ordered cell, which stands for a crystal whose mixed atoms are usually disordered. Its gap and band edges may differ from a random one's by a few tenths of an eV.", "Nothing tests how far the two crystals would react in time, or whether this interface could be grown. Other faces, endings or oxygen contents can give very different values."], "caution": "Some of these results are doubtful; see the notes after them.", "substrate": {"formula": "AlGaAs2", "space_group": "P-4m2", "lattice_lengths_A": [3.996, 3.996, 5.672], "face": "(001)", "cells_in_the_ending": 2, "outer_planes_before_relaxing": "Ga, As₂ at 1.4 Å, Al₂ at 2.8 Å", "on_the_relaxed_bare_face": "each element's outermost atom lies at a depth of 0.0 Å for Ga, 0.1 Å for As and 1.6 Å for Al", "hse06_gap_eV": 1.75, "r2scan_rvv10_gap_without_spin_orbit_coupling_eV": 1.46, "spin_orbit_coupling_included": true, "bare_ionisation_energy_eV": 5.2, "bare_electron_affinity_eV": 3.45}, "film": {"formula": "HfO2", "space_group": "P4_2/nmc", "lattice_lengths_A": [3.564, 3.564, 5.152], "face": "(001)", "cells_in_the_ending": 1, "outer_planes_before_relaxing": "O, Hf at 1.0 Å, O at 2.1 Å, O at 2.6 Å", "on_the_relaxed_bare_face": "each element's outermost atom lies at a depth of 0.0 Å for O and 0.9 Å for Hf", "note": "The lattice lengths are the unstrained crystal's, and the bare levels the strained film's.", "hse06_gap_eV": 6.3, "r2scan_rvv10_gap_without_spin_orbit_coupling_eV": 5.16, "spin_orbit_coupling_included": true, "bare_ionisation_energy_eV": 9.06, "bare_electron_affinity_eV": 2.75}, "fit": "5 cells of HfO₂(001) on 4 of AlGaAs₂(001), with [120] along [010], in 63.9 Å² and 169 atoms; the film is strained by +0.3% and +0.3% in the plane and +0.1% along its normal", "values": {"valence_offset_eV": -4.37, "conduction_offset_eV": 0.18, "work_of_separation_J_per_m2": 0.52, "shortest_distance_across_A": 1.96, "interface_dipole_eV": -0.52, "alignment": "straddling (type I), with the lower conduction edge in AlGaAs₂ and the higher valence edge in AlGaAs₂"}, "standard_errors": {}, "definitions": {"valence_offset_eV": "The film's valence edge less the substrate's.", "conduction_offset_eV": "The film's conduction edge less the substrate's.", "work_of_separation_J_per_m2": "The energy to part the interface into two relaxed slabs, with the film still strained.", "shortest_distance_across_A": "The shortest distance between an atom of the substrate and one of the film.", "interface_dipole_eV": "How far joining raises the film's levels against the substrate's, from where a common vacuum level puts them."}, "search": ["the learned potential PET-MAD, with D3's dispersion, relaxed 32 placings, and has a work of separation of 0.54 J/m² for this one", "AlGaAs₂(001) is made neutral by a partly filled outer plane, and ends, before relaxing and in 2 cells of its face, in Ga, As₂ at 1.4 Å, Al₂ at 2.8 Å", "HfO₂ ends, before relaxing and in one cell of its face, in O, Hf at 1.0 Å, O at 2.1 Å, O at 2.6 Å", "AlGaAs₂'s indices are on its ordered cell's axes, and its (001) is the (100) face of its parent zincblende"], "other_endings": [], "bonding": "shortest distance across 1.96 Å (O–Ga, the film's atom first); contacts within 1.17 times their covalent radii and 0.7 Å of both atoms' shortest: O–Ga 4.7 per nm² at 1.96–2.05 Å, Hf–As 4.7 per nm² at 3.15–3.38 Å", "structure": {"cell_A": [[0.0, 7.992, 0.0], [-7.992, 0.0, 0.0], [0.0, 0.0, 53.76]], "symbols": "Ga As As Al Al As As Ga Ga As As Al Al As As Ga Ga As As Al Al As As Ga Ga As As Al Al As As Ga Ga As As Al Al As As Ga Ga As As Al Al As As Ga Ga As As Al Al As As Ga Ga As As Al Al As As Ga O Hf O O Hf O O Hf O O Hf O O Hf O O Hf O O Hf O O Hf O O Hf O O Hf O O Hf O O Hf O O Hf O O Hf O O Hf O O Hf O O Hf O O Hf O O Hf O O Hf O O Hf O O Hf O O Hf O O Hf O O Hf O O Hf O O Hf O O Hf O O Hf O O Hf O O Hf O O Hf O O Hf O O Hf O O Hf O", "substrate_atoms": 64, "positions_from_the_learned_potential_A": [[-0.0, 7.99, 6.97], [-7.99, 5.71, 7.02], [-0.0, 2.28, 7.02], [-2.0, 5.99, 8.51], [-2.0, 1.99, 8.52], [-5.99, 3.99, 9.95], [-2.0, 3.99, 9.95], [0.0, 0.0, 11.36], [0.0, 4.0, 11.36], [0.0, 5.99, 12.79], [0.0, 2.0, 12.79], [-2.0, 5.99, 14.2], [-2.0, 2.0, 14.2], [-5.99, 4.0, 15.62], [-2.0, 4.0, 15.62], [0.0, 0.0, 17.04], [0.0, 4.0, 17.04], [0.0, 5.99, 18.46], [0.0, 2.0, 18.46], [-2.0, 5.99, 19.87], [-2.0, 2.0, 19.87], [-5.99, 4.0, 21.29], [-2.0, 4.0, 21.29], [-7.99, 7.98, 22.73], [-0.02, 4.02, 22.71], [-0.04, 5.98, 24.16], [-0.04, 2.02, 24.07], [-1.97, 6.05, 25.73], [-2.0, 2.09, 25.56], [-5.43, 3.85, 26.85], [-1.85, 3.99, 27.11], [-7.58, 3.68, 27.81], [-4.0, 4.0, 6.97], [-4.0, 1.71, 7.02], [-4.0, 6.28, 7.02], [-6.0, 2.0, 8.51], [-5.99, 5.99, 8.52], [-1.99, 7.99, 9.95], [-6.0, 7.99, 9.95], [-4.0, 4.0, 11.36], [-4.0, 0.0, 11.36], [-4.0, 2.0, 12.79], [-4.0, 5.99, 12.79], [-5.99, 2.0, 14.2], [-5.99, 5.99, 14.2], [-2.0, 0.0, 15.62], [-5.99, 0.0, 15.62], [-4.0, 4.0, 17.04], [-4.0, 0.0, 17.04], [-4.0, 2.0, 18.46], [-4.0, 5.99, 18.46], [-5.99, 2.0, 19.87], [-5.99, 5.99, 19.87], [-2.0, 0.0, 21.29], [-5.99, 0.0, 21.29], [-4.0, 4.02, 22.74], [-3.97, 7.96, 22.73], [-3.96, 1.98, 24.08], [-3.95, 6.0, 24.2], [-6.01, 1.95, 25.42], [-6.01, 5.93, 25.56], [-2.02, 0.17, 27.08], [-6.63, 7.98, 26.86], [-4.37, 0.24, 27.41], [-2.63, 1.1, 46.79], [-3.42, 7.49, 45.85], [-5.02, 0.3, 44.92], [-2.63, 1.1, 44.18], [-4.21, 1.93, 43.21], [-5.01, 0.33, 42.22], [-2.61, 1.13, 41.62], [-3.41, 7.52, 40.61], [-5.01, 0.33, 39.57], [-2.61, 1.13, 39.06], [-4.21, 1.93, 38.03], [-5.01, 0.33, 37.0], [-2.61, 1.13, 36.49], [-3.41, 7.52, 35.45], [-5.0, 0.37, 34.41], [-2.59, 1.17, 33.81], [-4.24, 1.95, 32.9], [-4.77, 0.27, 31.85], [-2.18, 1.04, 30.98], [-3.22, 7.44, 30.34], [-4.71, 0.4, 29.32], [-4.23, 5.9, 46.79], [-5.02, 4.3, 45.85], [-6.62, 5.09, 44.92], [-4.22, 5.9, 44.18], [-5.81, 6.72, 43.21], [-6.6, 5.12, 42.22], [-4.2, 5.92, 41.62], [-5.01, 4.33, 40.61], [-6.61, 5.12, 39.57], [-4.21, 5.92, 39.06], [-5.81, 6.72, 38.03], [-6.61, 5.12, 37.0], [-4.21, 5.92, 36.49], [-5.01, 4.33, 35.45], [-6.57, 5.18, 34.4], [-4.17, 5.95, 33.82], [-5.77, 6.72, 32.84], [-6.56, 5.1, 31.82], [-4.16, 5.79, 31.12], [-5.15, 4.35, 30.13], [-6.91, 4.99, 29.21], [-7.42, 7.5, 46.79], [-0.23, 5.9, 45.85], [-1.83, 6.69, 44.92], [-7.42, 7.5, 44.18], [-1.01, 0.33, 43.21], [-1.81, 6.72, 42.22], [-7.4, 7.52, 41.62], [-0.21, 5.92, 40.61], [-1.81, 6.72, 39.57], [-7.41, 7.52, 39.06], [-1.01, 0.33, 38.03], [-1.81, 6.72, 37.0], [-7.41, 7.52, 36.49], [-0.21, 5.92, 35.45], [-1.78, 6.77, 34.44], [-7.36, 7.55, 33.79], [-0.98, 0.4, 32.86], [-1.73, 6.69, 31.91], [-7.22, 7.49, 31.02], [-0.27, 5.91, 30.37], [-1.87, 6.36, 29.36], [-1.03, 4.3, 46.79], [-1.83, 2.7, 45.85], [-3.43, 3.49, 44.92], [-1.03, 4.3, 44.18], [-2.61, 5.13, 43.21], [-3.41, 3.52, 42.22], [-1.01, 4.32, 41.62], [-1.81, 2.73, 40.61], [-3.41, 3.53, 39.57], [-1.01, 4.32, 39.06], [-2.61, 5.13, 38.03], [-3.41, 3.53, 37.0], [-1.01, 4.32, 36.49], [-1.81, 2.73, 35.45], [-3.4, 3.57, 34.41], [-0.98, 4.34, 33.88], [-2.61, 5.04, 32.88], [-3.14, 3.34, 31.91], [-0.94, 4.22, 31.23], [-1.9, 2.82, 30.12], [-3.62, 3.37, 29.4], [-5.83, 2.7, 46.79], [-6.62, 1.1, 45.85], [-0.23, 1.89, 44.92], [-5.82, 2.7, 44.18], [-7.41, 3.53, 43.21], [-0.21, 1.92, 42.22], [-5.8, 2.72, 41.62], [-6.61, 1.13, 40.61], [-0.21, 1.93, 39.57], [-5.81, 2.73, 39.06], [-7.41, 3.53, 38.03], [-0.21, 1.93, 37.0], [-5.81, 2.73, 36.49], [-6.61, 1.13, 35.45], [-0.22, 1.94, 34.4], [-5.8, 2.77, 33.88], [-7.41, 3.53, 32.86], [-7.86, 1.81, 31.87], [-5.63, 2.71, 31.18], [-6.52, 1.18, 30.21], [-7.89, 2.3, 29.23]], "relaxed_positions_A": [[-0.0, 7.99, 6.97], [-7.99, 5.71, 7.02], [-0.0, 2.28, 7.02], [-2.0, 5.99, 8.51], [-2.0, 1.99, 8.52], [-5.99, 3.99, 9.95], [-2.0, 3.99, 9.95], [0.0, 0.0, 11.36], [0.0, 4.0, 11.36], [0.0, 5.99, 12.79], [0.0, 2.0, 12.79], [-2.0, 5.99, 14.2], [-2.0, 2.0, 14.2], [-5.99, 4.0, 15.62], [-2.0, 4.0, 15.62], [0.0, 0.0, 17.04], [0.0, 4.0, 17.04], [0.0, 5.99, 18.46], [0.0, 2.0, 18.46], [-2.0, 5.99, 19.87], [-2.0, 2.0, 19.87], [-5.99, 4.0, 21.29], [-2.0, 4.0, 21.29], [-7.99, 7.98, 22.72], [-0.02, 4.03, 22.69], [-0.03, 5.98, 24.17], [-0.04, 2.03, 24.08], [-1.97, 6.07, 25.72], [-1.99, 2.1, 25.56], [-5.39, 3.86, 26.9], [-1.87, 4.01, 27.13], [-7.59, 3.69, 27.75], [-4.0, 4.0, 6.97], [-4.0, 1.71, 7.02], [-4.0, 6.28, 7.02], [-6.0, 2.0, 8.51], [-5.99, 5.99, 8.52], [-1.99, 7.99, 9.95], [-6.0, 7.99, 9.95], [-4.0, 4.0, 11.36], [-4.0, 0.0, 11.36], [-4.0, 2.0, 12.79], [-4.0, 5.99, 12.79], [-5.99, 2.0, 14.2], [-5.99, 5.99, 14.2], [-2.0, 0.0, 15.62], [-5.99, 0.0, 15.62], [-4.0, 4.0, 17.04], [-4.0, 0.0, 17.04], [-4.0, 2.0, 18.46], [-4.0, 5.99, 18.46], [-5.99, 2.0, 19.87], [-5.99, 5.99, 19.87], [-2.0, 0.0, 21.29], [-5.99, 0.0, 21.29], [-4.0, 4.02, 22.73], [-3.98, 7.97, 22.71], [-3.97, 1.98, 24.09], [-3.96, 6.01, 24.21], [-6.01, 1.96, 25.44], [-6.01, 5.93, 25.58], [-2.01, 0.19, 27.14], [-6.64, 7.99, 26.93], [-4.37, 0.28, 27.38], [-2.63, 1.09, 46.73], [-3.42, 7.49, 45.79], [-5.02, 0.29, 44.86], [-2.63, 1.09, 44.12], [-4.21, 1.92, 43.15], [-5.0, 0.32, 42.16], [-2.61, 1.12, 41.55], [-3.41, 7.51, 40.55], [-5.01, 0.32, 39.51], [-2.61, 1.12, 39.0], [-4.21, 1.92, 37.97], [-5.01, 0.32, 36.94], [-2.61, 1.12, 36.42], [-3.41, 7.51, 35.39], [-5.0, 0.34, 34.38], [-2.6, 1.14, 33.77], [-4.25, 1.92, 32.82], [-4.76, 0.24, 31.83], [-2.2, 1.02, 30.97], [-3.22, 7.42, 30.28], [-4.71, 0.4, 29.31], [-4.23, 5.89, 46.73], [-5.02, 4.29, 45.79], [-6.62, 5.08, 44.86], [-4.22, 5.89, 44.12], [-5.81, 6.72, 43.15], [-6.6, 5.11, 42.16], [-4.2, 5.91, 41.55], [-5.01, 4.32, 40.55], [-6.61, 5.11, 39.51], [-4.21, 5.91, 39.0], [-5.81, 6.71, 37.97], [-6.6, 5.11, 36.94], [-4.21, 5.91, 36.42], [-5.01, 4.32, 35.39], [-6.58, 5.15, 34.37], [-4.18, 5.92, 33.76], [-5.78, 6.7, 32.76], [-6.6, 5.09, 31.79], [-4.19, 5.77, 31.04], [-5.15, 4.3, 30.02], [-6.94, 4.97, 29.19], [-7.42, 7.49, 46.73], [-0.23, 5.89, 45.79], [-1.83, 6.68, 44.86], [-7.42, 7.49, 44.12], [-1.01, 0.32, 43.15], [-1.81, 6.71, 42.16], [-7.4, 7.51, 41.55], [-0.21, 5.91, 40.55], [-1.81, 6.71, 39.51], [-7.41, 7.51, 39.0], [-1.01, 0.32, 37.97], [-1.81, 6.71, 36.94], [-7.4, 7.51, 36.42], [-0.21, 5.91, 35.39], [-1.79, 6.75, 34.41], [-7.37, 7.52, 33.75], [-0.99, 0.38, 32.8], [-1.75, 6.66, 31.88], [-7.24, 7.49, 30.99], [-0.28, 5.88, 30.33], [-1.89, 6.3, 29.34], [-1.03, 4.29, 46.73], [-1.83, 2.69, 45.79], [-3.43, 3.48, 44.86], [-1.03, 4.29, 44.12], [-2.61, 5.12, 43.15], [-3.41, 3.51, 42.16], [-1.01, 4.31, 41.55], [-1.81, 2.72, 40.55], [-3.41, 3.52, 39.51], [-1.01, 4.31, 39.0], [-2.61, 5.12, 37.97], [-3.41, 3.52, 36.94], [-1.01, 4.32, 36.42], [-1.81, 2.72, 35.39], [-3.4, 3.55, 34.39], [-0.99, 4.32, 33.83], [-2.61, 5.01, 32.8], [-3.18, 3.33, 31.88], [-0.97, 4.19, 31.2], [-1.88, 2.78, 30.04], [-3.64, 3.26, 29.38], [-5.83, 2.69, 46.73], [-6.62, 1.09, 45.79], [-0.23, 1.89, 44.86], [-5.82, 2.69, 44.12], [-7.41, 3.52, 43.15], [-0.21, 1.91, 42.16], [-5.8, 2.71, 41.55], [-6.61, 1.12, 40.55], [-0.21, 1.92, 39.51], [-5.81, 2.72, 39.0], [-7.41, 3.52, 37.97], [-0.21, 1.92, 36.94], [-5.81, 2.72, 36.42], [-6.61, 1.12, 35.39], [-0.23, 1.91, 34.37], [-5.8, 2.75, 33.82], [-7.41, 3.5, 32.78], [-7.88, 1.79, 31.84], [-5.67, 2.7, 31.12], [-6.54, 1.14, 30.11], [-7.92, 2.28, 29.2]], "largest_force_eV_per_A": 0.061}, "notes_on_the_results": {"warnings": ["AlGaAs₂'s bare levels, and so the dipole, are those of its partly filled plane, and may be far from a real surface's. So may the line-up, where the crystals hardly bond.", "Alone, the slab of AlGaAs₂ has rearranged, moving an atom of Ga by 1.2 Å. Its bare levels are that slab's, and the work is measured against it."]}, "run_times": ["structure search with the learned potential PET-MAD and D3 (169 atoms): 478 s on 16 vCPUs (AMD EPYC).", "r²SCAN+rVV10 potentials and edges of a bulk crystal in our DFT code, 2 runs (4 to 6 atoms): 4 to 7 s each on 16 vCPUs (AMD EPYC, Intel Xeon).", "HSE06 band edges of a bulk crystal in our DFT code, 2 runs (4 to 6 atoms): 7 to 9 s each on 16 vCPUs (AMD EPYC).", "r²SCAN+rVV10 relaxation of a slab in our DFT code, 3 runs (64 to 169 atoms): 101 to 688 s each on 16 vCPUs (AMD EPYC).", "r²SCAN+rVV10 single point of a slab in our DFT code, 3 runs (64 to 169 atoms): 61 to 577 s each on 16 vCPUs (AMD EPYC)."]}